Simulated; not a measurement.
{"formula": "Ba2SiN2", "space_group": "Cmce", "property": "phonon spectrum", "method": {"name": "harmonic phonons by finite displacements in r²SCAN", "program": "The DFT code for the forces and phonopy 4.13 for the interpolation, with our own scripts for the force constants and sums", "known_error": "In our tests on crystals that r²SCAN makes metals without moments, the entropy at 298 K was typically 2% from the measured one and at worst 13% too low (13 crystals), the highest optical frequency at Γ, without any longitudinal shift, typically 4% and at worst 14% (14), and the zone's boundary wasn't tested."}, "notes": ["The force constants are from frozen waves at 6 distinct wavevectors, on a superlattice that is at least 11 Å across. The softest waves were calculated again with more k-points.", "The electrons are smeared by 0.15 eV, which weakens any anomaly that comes from the Fermi surface.", "The sums over the modes are given whether or not the crystal survives to each temperature, and leave out anharmonicity, thermal expansion and the electrons' part.", "The k-points can move a metal's low modes far: in our tests a denser mesh raised one by half in one metal, and made a large imaginary one real in another.", "An instability that the Fermi surface causes between the calculated wavevectors could be missed, as could a weak one to a uniform strain.", "The Debye temperature is that of a Debye spectrum with the same mean frequency, and can lie far from the usual one, which rests on the sound waves.", "The dispersion's lines are in the reciprocal axes of the conventional cell, and run from Γ up to the wave that doubles the primitive cell. A point with * is interpolated, which is least sure for the lowest branches, and can make a real mode imaginary.", "Wavevectors q are in the reciprocal axes of the conventional cell. After ≡ comes the shortest equivalent one."], "caution": "Some of these results are doubtful; see the notes after them.", "values": {"has_imaginary_modes": false, "highest_frequency_cm-1": 877, "optical_frequencies_at_gamma_cm-1": [31, 39, 51, 57, 68, 68, 72, 77, 78, 82, 87, 90, 90, 99, 99, 99, 106, 106, 108, 108, 117, 123, 139, 148, 152, 153, 159, 161, 166, 175, 182, 183, 192, 198, 198, 201, 215, 223, 233, 247, 249, 268, 275, 322, 335, 424, 431, 454, 454, 723, 730, 752, 777, 842, 843, 845, 852], "frequencies_at_zone_boundary_cm-1": {"q = (0, 0, 1/2)": [18, 18, 29, 29, 50, 50, 51, 51, 70, 70, 76, 76, 88, 88, 90, 90, 100, 100, 103, 103, 112, 112, 122, 122, 125, 125, 150, 150, 154, 154, 163, 163, 184, 184, 189, 189, 197, 197, 214, 214, 226, 226, 247, 247, 271, 271, 329, 329, 430, 430, 455, 455, 727, 727, 764, 764, 844, 844, 848, 848], "q = (1, 0, 0) ≡ (0, 1, 0)": [48, 53, 54, 58, 59, 60, 61, 68, 70, 71, 72, 76, 82, 85, 89, 90, 92, 93, 96, 99, 105, 110, 110, 119, 123, 143, 153, 153, 153, 167, 172, 174, 175, 177, 179, 182, 194, 195, 198, 220, 225, 228, 253, 258, 263, 270, 324, 337, 432, 442, 447, 452, 716, 724, 736, 737, 852, 853, 865, 877], "q = (1, 0, 1/2) ≡ (0, 1, 1/2)": [52, 52, 55, 55, 61, 61, 64, 64, 69, 69, 78, 78, 84, 84, 87, 87, 92, 92, 98, 98, 108, 108, 120, 120, 134, 134, 153, 153, 158, 158, 170, 170, 178, 178, 188, 188, 193, 193, 207, 207, 226, 226, 255, 255, 269, 269, 331, 331, 436, 436, 452, 452, 720, 720, 737, 737, 852, 852, 871, 871], "q = (1/2, 1/2, 0)": [52, 52, 57, 57, 61, 61, 68, 68, 70, 70, 78, 78, 85, 85, 91, 91, 100, 100, 103, 103, 114, 114, 118, 118, 168, 168, 178, 178, 188, 188, 197, 197, 199, 199, 226, 226, 238, 238, 245, 245, 265, 265, 270, 270, 310, 310, 316, 316, 441, 441, 453, 453, 724, 724, 732, 732, 840, 840, 853, 853], "q = (1/2, 1/2, 1/2)": [56, 56, 58, 58, 64, 64, 65, 65, 72, 72, 76, 76, 86, 86, 89, 89, 96, 96, 104, 104, 115, 115, 121, 121, 170, 170, 177, 177, 188, 188, 194, 194, 200, 200, 227, 227, 239, 239, 244, 244, 264, 264, 269, 269, 312, 312, 314, 314, 441, 441, 453, 453, 725, 725, 730, 730, 841, 841, 853, 853]}, "dispersion_cm-1": {"(ζ, 0, 0)": {"ζ = 0": [0, 0, 0, 31, 39, 51, 57, 68, 68, 72, 77, 78, 82, 87, 90, 90, 99, 99, 99, 106, 106, 108, 108, 117, 123, 139, 148, 152, 153, 159, 161, 166, 175, 182, 183, 192, 198, 198, 201, 215, 223, 233, 247, 249, 268, 275, 322, 335, 424, 431, 454, 454, 723, 730, 752, 777, 842, 843, 845, 852], "ζ = 1/2*": [42, 50, 56, 63, 64, 65, 67, 69, 71, 72, 79, 79, 80, 80, 90, 94, 95, 99, 100, 112, 114, 116, 120, 120, 168, 168, 174, 180, 188, 190, 193, 196, 204, 205, 213, 216, 237, 239, 249, 253, 261, 261, 272, 279, 307, 313, 313, 314, 445, 445, 446, 451, 716, 722, 735, 740, 841, 846, 847, 853], "ζ = 1": [48, 53, 54, 58, 59, 60, 61, 68, 70, 71, 72, 76, 82, 85, 89, 90, 92, 93, 96, 99, 105, 110, 110, 119, 123, 143, 153, 153, 153, 167, 172, 174, 175, 177, 179, 182, 194, 195, 198, 220, 225, 228, 253, 258, 263, 270, 324, 337, 432, 442, 447, 452, 716, 724, 736, 737, 852, 853, 865, 877]}, "(0, ζ, 0)": {"ζ = 0": [0, 0, 0, 31, 39, 51, 57, 68, 68, 72, 77, 78, 82, 87, 90, 90, 99, 99, 99, 106, 106, 108, 108, 117, 123, 139, 148, 152, 153, 159, 161, 166, 175, 182, 183, 192, 198, 198, 201, 215, 223, 233, 247, 249, 268, 275, 322, 335, 424, 431, 454, 454, 723, 730, 752, 777, 842, 843, 845, 852], "ζ = 1/2*": [29, 31, 44, 44, 55, 58, 59, 65, 71, 74, 77, 78, 84, 87, 92, 92, 93, 93, 97, 102, 102, 108, 109, 119, 122, 141, 150, 152, 153, 163, 167, 175, 176, 178, 183, 188, 197, 198, 206, 208, 223, 226, 257, 260, 261, 267, 323, 336, 427, 435, 451, 454, 723, 732, 734, 756, 845, 846, 858, 868], "ζ = 1": [48, 53, 54, 58, 59, 60, 61, 68, 70, 71, 72, 76, 82, 85, 89, 90, 92, 93, 96, 99, 105, 110, 110, 119, 123, 143, 153, 153, 153, 167, 172, 174, 175, 177, 179, 182, 194, 195, 198, 220, 225, 228, 253, 258, 263, 270, 324, 337, 432, 442, 447, 452, 716, 724, 736, 737, 852, 853, 865, 877]}, "(0, 0, ζ)": {"ζ = 0": [0, 0, 0, 31, 39, 51, 57, 68, 68, 72, 77, 78, 82, 87, 90, 90, 99, 99, 99, 106, 106, 108, 108, 117, 123, 139, 148, 152, 153, 159, 161, 166, 175, 182, 183, 192, 198, 198, 201, 215, 223, 233, 247, 249, 268, 275, 322, 335, 424, 431, 454, 454, 723, 730, 752, 777, 842, 843, 845, 852], "ζ = 1/4*": [9, 14, 26, 27, 43, 44, 58, 62, 64, 72, 76, 82, 84, 88, 92, 93, 95, 100, 102, 105, 107, 109, 113, 119, 124, 137, 149, 152, 152, 158, 160, 165, 177, 184, 191, 193, 194, 198, 200, 219, 222, 232, 247, 249, 269, 274, 324, 334, 426, 431, 454, 455, 724, 729, 755, 773, 843, 844, 845, 851], "ζ = 1/2": [18, 18, 29, 29, 50, 50, 51, 51, 70, 70, 76, 76, 88, 88, 90, 90, 100, 100, 103, 103, 112, 112, 122, 122, 125, 125, 150, 150, 154, 154, 163, 163, 184, 184, 189, 189, 197, 197, 214, 214, 226, 226, 247, 247, 271, 271, 329, 329, 430, 430, 455, 455, 727, 727, 764, 764, 844, 844, 848, 848]}}, "density_of_states": {"bin_width_cm-1": 50, "percent_of_modes": [4, 26, 11, 17, 11, 8, 4, 0, 4, 3, 0, 0, 0, 0, 6, 1, 4, 3]}, "mean_frequency_cm-1": 255, "mean_frequency_by_element_cm-1": {"Ba": 89, "Si": 343, "N": 377}, "debye_temperature_of_the_mean_frequency_K": 490, "widest_gap_cm-1": 259, "branch_groups": [{"branches": 48, "range_cm-1": [0, 340], "kinetic_energy_percent": {"Ba": 50, "N": 32, "Si": 18}}, {"branches": 4, "range_cm-1": [424, 455], "kinetic_energy_percent": {"N": 69, "Si": 31}}, {"branches": 4, "range_cm-1": [714, 777], "kinetic_energy_percent": {"N": 85, "Si": 15}}, {"branches": 4, "range_cm-1": [840, 877], "kinetic_energy_percent": {"N": 58, "Si": 42}}], "zero_point_energy_meV_per_atom": 47.5, "vibrational_free_energy_meV_per_atom": {"50 K": 47, "100 K": 43, "200 K": 24, "298 K": -3, "600 K": -128, "1000 K": -350}, "vibrational_entropy_J_per_K_mol_atoms": {"50 K": 4.3, "100 K": 11.7, "200 K": 23.1, "298 K": 31.1, "600 K": 46.9, "1000 K": 59.2}, "isochoric_heat_capacity_J_per_K_mol_atoms": {"50 K": 7.4, "100 K": 13.7, "200 K": 18.9, "298 K": 21.2, "600 K": 23.7, "1000 K": 24.5}, "isochoric_specific_heat_at_298_K_J_per_g_K": 0.32, "mean_on_site_force_constant_N_per_m": {"Ba": 77, "Si": 299, "N": 166}, "rms_displacement_along_one_axis_at_298_K_Å": {"Ba": 0.106, "Si": 0.105, "N": 0.119}, "rms_displacement_along_one_axis_at_0_K_Å": {"Ba": 0.04, "Si": 0.053, "N": 0.069}, "rms_displacement_by_axis_at_298_K_Å": {"Ba": {"a": 0.11, "b": 0.101, "c": 0.106}, "Si": {"a": 0.12, "b": 0.091, "c": 0.101}, "N": {"a": 0.14, "b": 0.093, "c": 0.117}}}, "structure": {"cell": {"a": 5.867, "b": 11.624, "c": 12.768}, "sites": [["Ba", "8f", 0, 0.0541, 0.1421], ["Ba", "8f", 0, 0.1424, 0.5754], ["Si", "8f", 0, 0.2357, 0.3374], ["N", "8f", 0, 0.0904, 0.3623], ["N", "8f", 0, 0.1671, 0.9374]], "relaxed_in": "r²SCAN", "starting_structure": "a guess, made by putting other elements into a known structure and scaling its cell"}, "ground_state": {"method": "r²SCAN", "program": "dft", "energy_above_hull_meV_per_atom": 201, "magnetic_order": "none"}, "notes_on_the_results": {"notes": ["The zone's boundary is listed only where a wave doubles the cell. The softest mode there has 82% of its kinetic energy on Ba and 10% on Si, and moves the atoms mostly along a.", "It's calculated as a metal, without LO–TO splitting, so if the real crystal has a gap, the top of each band of modes may be too low.", "The remaining notes are on the crystal's structure and ground state.", "The ground state's bands, in r²SCAN, touch or overlap only slightly, and that functional can close a real gap."]}, "run_times": {"this_property": ["r²SCAN single point, 98 runs: from 12 s (20 atoms, 128 k-points) to 2.1 min (40 atoms, 192 k-points) on 16 vCPUs (AMD EPYC), summing to 74 min.", "phonopy, phonon spectrum and thermal properties from given force constants (20 atoms): 2 s on 4 vCPUs (Intel Xeon).", "phonopy, phonon density of states from given force constants (20 atoms): 2 s on 4 vCPUs (Intel Xeon).", "phonopy, phonon dispersion from given force constants (20 atoms): 2 s on 4 vCPUs (Intel Xeon).", "Together these used 20 vCPU-hours."]}}